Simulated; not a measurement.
{"series": "Wet etching by OH⁻, with 2 further water molecules: Si–NHSiH₃, with NH₂ or OH on the centre", "what_changes": "the number of OH groups on the centre", "about": "These values are gathered from the members' own records, and the series may have further members that aren't given here. A pair of members is compared in the methods that have both. The methods disagree on it if two put it in opposite orders, each by more than any stated margin, and it's otherwise too close to tell if one is within that margin. Signs are counted likewise. A percentage is null where the mean size is within the margin. Agreement between methods doesn't show that they're right.", "quantities": [{"quantity": "the free-energy barrier at 25 °C, in kJ/mol, as the largest rise from the separate reactants, their complex or an intermediate", "methods_and_checks": ["Each cluster is a free molecule, whose name gives the bond that breaks after a dash, or as atoms 1 and 2 of its SMILES, and one step's rate isn't a film's etch rate. The functionals' values are def2-TZVPD single points by PySCF 2.15.1, in SMD water unless another continuum is named, on B3LYP-D4's structures, which a learned potential proposed, and with B3LYP-D4's vibrations. Any CCSD(T) is Psi4 1.11's DLPNO, with MP2's correction to the basis limit and ωB97M-V's solvation. The separate reactants are the cluster alone, and the etchant with its waters, each at 1 mol/L but for water, which is pure. Every method's barrier is along the path whose top is the lowest found by ωB97M-V, though it may start from a minimum beside that path, and every method's highest free energy is on that same path, which needn't be the lowest by the other methods. These calculations missed their check against measurements. ωB97M-V's barriers are 13 kJ/mol (17%) off on average for molecules in water, and order 49 of 53 clearly different pairs rightly, but its differences are about as far off as the measured ones are large. Against films' etch rates it's 27 kJ/mol (30%) off for Si, Ge and their compounds, and 44 (54%) too low for metals' oxides. It orders only 24 of 35 clear pairs of films rightly, and wrongly makes nitride faster than silica in dilute HF, and Ge slower than Si in H₂O₂.", "Water's own path also runs in such a bath, so a barrier above water's doesn't mean that this etchant slows the step."], "members": [{"member": "Si(NH₂)₂(OH)–NHSiH₃", "note": "Associative.", "ωB97M-V": 60.9, "PBE0-D3(BJ)": 67.7, "r²SCAN-D4": 61.4, "LC-ωPBE-D3(BJ)": 65.4, "CCSD(T)": 66.4, "ωB97M-V in C-PCM": 56.8}, {"member": "Si(OH)₃–NHSiH₃", "note": "Associative. Its record lists a doubt.", "ωB97M-V": 53.4, "PBE0-D3(BJ)": 56.3, "r²SCAN-D4": 51.1, "LC-ωPBE-D3(BJ)": 53.1, "CCSD(T)": 56.9, "ωB97M-V in C-PCM": 53.7}], "agreement": {"margin": 4.0, "all methods": {"on_each_member's_sign": {"agree": 2, "disagree": 0}, "on_each_pair's_order": {"agree": 0, "disagree": 0, "too_close_to_tell": 1}}, "PBE0-D3(BJ) against ωB97M-V": {"on_each_member's_sign": {"agree": 2, "disagree": 0}, "on_each_pair's_order": {"agree": 1, "disagree": 0}, "mean_difference": 4.85, "mean_absolute_difference_as_percent_of_the_mean_size": 8.5, "mean_absolute_difference_in_changes_between_members_as_percent_of_their_mean_size": 52.0}, "r²SCAN-D4 against ωB97M-V": {"on_each_member's_sign": {"agree": 2, "disagree": 0}, "on_each_pair's_order": {"agree": 1, "disagree": 0}, "mean_difference": -0.9, "mean_absolute_difference_as_percent_of_the_mean_size": 2.4, "mean_absolute_difference_in_changes_between_members_as_percent_of_their_mean_size": 37.3}, "LC-ωPBE-D3(BJ) against ωB97M-V": {"on_each_member's_sign": {"agree": 2, "disagree": 0}, "on_each_pair's_order": {"agree": 1, "disagree": 0}, "mean_difference": 2.1, "mean_absolute_difference_as_percent_of_the_mean_size": 4.2, "mean_absolute_difference_in_changes_between_members_as_percent_of_their_mean_size": 64.0}, "CCSD(T) against ωB97M-V": {"on_each_member's_sign": {"agree": 2, "disagree": 0}, "on_each_pair's_order": {"agree": 1, "disagree": 0}, "mean_difference": 4.5, "mean_absolute_difference_as_percent_of_the_mean_size": 7.9, "mean_absolute_difference_in_changes_between_members_as_percent_of_their_mean_size": 26.7}, "ωB97M-V in C-PCM against ωB97M-V": {"on_each_member's_sign": {"agree": 2, "disagree": 0}, "on_each_pair's_order": {"agree": 0, "disagree": 0, "too_close_to_tell": 1}, "mean_difference": -1.9, "mean_absolute_difference_as_percent_of_the_mean_size": 3.8, "mean_absolute_difference_in_changes_between_members_as_percent_of_their_mean_size": 58.7}}}, {"quantity": "the path's highest free energy above the separate reactants at 25 °C, in kJ/mol", "methods_and_checks": ["Each cluster is a free molecule, whose name gives the bond that breaks after a dash, or as atoms 1 and 2 of its SMILES, and one step's rate isn't a film's etch rate. The functionals' values are def2-TZVPD single points by PySCF 2.15.1, in SMD water unless another continuum is named, on B3LYP-D4's structures, which a learned potential proposed, and with B3LYP-D4's vibrations. Any CCSD(T) is Psi4 1.11's DLPNO, with MP2's correction to the basis limit and ωB97M-V's solvation. The separate reactants are the cluster alone, and the etchant with its waters, each at 1 mol/L but for water, which is pure. Every method's barrier is along the path whose top is the lowest found by ωB97M-V, though it may start from a minimum beside that path, and every method's highest free energy is on that same path, which needn't be the lowest by the other methods. These calculations missed their check against measurements. ωB97M-V's barriers are 13 kJ/mol (17%) off on average for molecules in water, and order 49 of 53 clearly different pairs rightly, but its differences are about as far off as the measured ones are large. Against films' etch rates it's 27 kJ/mol (30%) off for Si, Ge and their compounds, and 44 (54%) too low for metals' oxides. It orders only 24 of 35 clear pairs of films rightly, and wrongly makes nitride faster than silica in dilute HF, and Ge slower than Si in H₂O₂.", "Water's own path also runs in such a bath, so a barrier above water's doesn't mean that this etchant slows the step."], "members": [{"member": "Si(NH₂)₂(OH)–NHSiH₃", "ωB97M-V": 56.7, "PBE0-D3(BJ)": 59.7, "r²SCAN-D4": 51.4, "LC-ωPBE-D3(BJ)": 64.2, "CCSD(T)": 59.7, "ωB97M-V in C-PCM": 50.2}, {"member": "Si(OH)₃–NHSiH₃", "ωB97M-V": 34.1, "PBE0-D3(BJ)": 34.6, "r²SCAN-D4": 27.6, "LC-ωPBE-D3(BJ)": 37.1, "CCSD(T)": 36.4, "ωB97M-V in C-PCM": 28.5}], "agreement": {"margin": 4.0, "all methods": {"on_each_member's_sign": {"agree": 2, "disagree": 0}, "on_each_pair's_order": {"agree": 1, "disagree": 0}}, "PBE0-D3(BJ) against ωB97M-V": {"on_each_member's_sign": {"agree": 2, "disagree": 0}, "on_each_pair's_order": {"agree": 1, "disagree": 0}, "mean_difference": 1.75, "mean_absolute_difference_as_percent_of_the_mean_size": 3.9, "mean_absolute_difference_in_changes_between_members_as_percent_of_their_mean_size": 11.1}, "r²SCAN-D4 against ωB97M-V": {"on_each_member's_sign": {"agree": 2, "disagree": 0}, "on_each_pair's_order": {"agree": 1, "disagree": 0}, "mean_difference": -5.9, "mean_absolute_difference_as_percent_of_the_mean_size": 13.0, "mean_absolute_difference_in_changes_between_members_as_percent_of_their_mean_size": 5.3}, "LC-ωPBE-D3(BJ) against ωB97M-V": {"on_each_member's_sign": {"agree": 2, "disagree": 0}, "on_each_pair's_order": {"agree": 1, "disagree": 0}, "mean_difference": 5.25, "mean_absolute_difference_as_percent_of_the_mean_size": 11.6, "mean_absolute_difference_in_changes_between_members_as_percent_of_their_mean_size": 19.9}, "CCSD(T) against ωB97M-V": {"on_each_member's_sign": {"agree": 2, "disagree": 0}, "on_each_pair's_order": {"agree": 1, "disagree": 0}, "mean_difference": 2.65, "mean_absolute_difference_as_percent_of_the_mean_size": 5.8, "mean_absolute_difference_in_changes_between_members_as_percent_of_their_mean_size": 3.1}, "ωB97M-V in C-PCM against ωB97M-V": {"on_each_member's_sign": {"agree": 2, "disagree": 0}, "on_each_pair's_order": {"agree": 1, "disagree": 0}, "mean_difference": -6.05, "mean_absolute_difference_as_percent_of_the_mean_size": 13.3, "mean_absolute_difference_in_changes_between_members_as_percent_of_their_mean_size": 4.0}}}]}